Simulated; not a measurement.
{"formula": "Y6PoO12", "space_group": "R-3", "property": "effective masses", "method": {"name": "r²SCAN without spin–orbit coupling or phonons, as the bare bands' conductivity masses, averaged over each edge's carriers at 300 K", "program": "The DFT code and BoltzTraP2 26.3.1"}, "notes": ["A carrier's mass is the harmonic mean over directions.", "The distance to the next band is the least at one k-point, among the states within 0.1 eV of the edge.", "Spin–orbit coupling on its heavy atoms can change the masses markedly.", "Coordinates of k are in the reciprocal axes of the conventional cell.", "The remaining notes are on the crystal's structure and ground state.", "Nearly all the compounds of Po from which the hull is built are copies of like elements' compounds, so a missing competing phase is likelier than usual."], "caution": "Some of these results are doubtful; see the notes after them.", "structure": {"cell": {"a": 9.882, "c": 9.393}, "sites": [["Y", "18f", 0.0392, 0.2517, 0.6425], ["Po", "3a", 0, 0, 0], ["O", "18f", 0.0307, 0.2223, 0.3996], ["O", "18f", 0.0409, 0.1944, 0.8866]], "relaxed_in": "r²SCAN", "starting_structure": "a guess, made by putting other elements into another crystal's structure, with its cell estimated from like compounds, by learned potentials and a fit to DFT's volumes"}, "values": {"electron_mass_mₑ": 1.4, "electron_masses_by_direction_mₑ": {"in the ab plane": 1.2, "along c": 2.1}, "electron_density_of_states_mass_mₑ": 1.3, "effective_density_of_conduction_states_at_300_K_per_cm3": 3.8e+19, "conduction_bottom_at": "Γ", "distance_to_the_next_conduction_band_eV": 3.59, "hole_mass_mₑ": 4.9, "hole_masses_by_direction_mₑ": {"in the ab plane": 3.6, "along c": 17}, "hole_density_of_states_mass_mₑ": 14, "effective_density_of_valence_states_at_300_K_per_cm3": 1.4e+21, "valence_top_at": "near k = (0.56, −0.41, 0.16)", "distance_to_the_next_valence_band_eV": 0.0}, "ground_state": {"method": "r²SCAN", "program": "dft", "energy_above_hull_meV_per_atom": 0, "magnetic_order": "none"}, "notes_on_the_results": {"notes": ["The remaining notes are on the crystal's structure and ground state.", "Spin–orbit coupling narrows the gap in r²SCAN little, if at all. In our tests on such compounds of Pb, Bi or Po, that gap was typically 20 to 30% narrower than HSE06's, which may itself be too wide."], "on_the_method": {"known_error": "We have no test on bands as narrow as its holes', whose masses depend strongly on the functional, and whose real carriers often hop as small polarons, while in our tests the electrons' masses of 12 semiconductors were 8% off HSE06's."}}, "run_times": {"this_property": ["r²SCAN single point with band energies, 5 runs (19 atoms, 54 k-points): from 8 s (bands at 46 k-points) to 34 s (bands at 299 k-points) on 16 vCPUs, summing to 2.0 min.", "r²SCAN single point with band energies (19 atoms, 54 k-points, bands at 1 k-point): 12 s on 4 vCPUs (Intel Xeon).", "BoltzTraP2, band interpolation and Boltzmann transport (19 atoms, 6 bands, 566 irreducible k-points): 9 s on 4 vCPUs (AMD EPYC).", "Together these used 33 vCPU-minutes."]}}